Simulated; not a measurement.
{"formula": "SrSc2Pd9", "space_group": "R-3m", "property": "Bader charges", "method": {"name": "r²SCAN, with Bader's analysis of the density", "program": "our DFT code", "known_error": "In our tests on over 100 crystals, our DFT code's and VASP's mean charges of an element differed by 0.01 e in the median, and by about 0.3 e at most, in perchlorates, where our DFT code's match a calculation with all the electrons."}, "notes": ["Sites are numbered by element in the order of the structure's list, and are given only where an element's atoms differ by 0.05 e or more.", "A Bader charge is not an oxidation state: in a salt it's usually smaller, and in an alloy it also counts how the atoms share the space.", "Our own script averages the atoms' charges, and gives any maximum of the density on a bond between two like atoms of a non-metal or metalloid to those atoms.", "Electrons between the atoms, as in an electride, count as an atom's unless the density has a maximum there."], "structure": {"cell": {"a": 5.313, "c": 26.209}, "sites": [["Sr", "3a", 0, 0, 0], ["Sc", "6c", 0, 0, 0.1423], ["Pd", "3b", 0, 0, 0.5], ["Pd", "6c", 0, 0, 0.3335], ["Pd", "18h", 0.164, 0.836, 0.2455]], "relaxed_in": "r²SCAN", "starting_structure": "a guess, made by putting other elements into a known structure and scaling its cell"}, "values": {"mean_charges_e": {"Sr": 1.4, "Sc": 1.68, "Pd": -0.53}, "charges_of_unlike_sites_e": {"Pd1": -0.62, "Pd2": -0.36, "Pd3": -0.57}, "mean_basin_volumes_Å3": {"Sr": 17.4, "Sc": 12.0, "Pd": 19.1}}, "ground_state": {"method": "r²SCAN", "program": "our DFT code", "energy_above_hull_meV_per_atom": 178, "magnetic_order": "none"}, "run_times": {"this_property": ["Our DFT code, r²SCAN single point with Bader charges (12 atoms, 500 k-points): 31 s on 4 vCPUs (AMD EPYC)."]}}